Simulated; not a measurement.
{"formula": "Ti6Ir5Cu", "space_group": "Immm", "property": "Bader charges", "method": {"name": "r²SCAN, with Bader's analysis of the density", "program": "our DFT code", "known_error": "In our tests on over 100 crystals, our DFT code's and VASP's mean charges of an element differed by 0.01 e in the median, and by about 0.3 e at most, in perchlorates, where our DFT code's match a calculation with all the electrons."}, "notes": ["Sites are numbered by element in the order of the structure's list, and are given only where an element's atoms differ by 0.05 e or more.", "A Bader charge is not an oxidation state: in a salt it's usually smaller, and in an alloy it also counts how the atoms share the space.", "Our own script averages the atoms' charges, and gives any maximum of the density on a bond between two like atoms of a non-metal or metalloid to those atoms.", "Electrons between the atoms, as in an electride, count as an atom's unless the density has a maximum there.", "The values leave out spin–orbit coupling."], "structure": {"cell": {"a": 4.177, "b": 6.764, "c": 12.531}, "sites": [["Ti", "4g", 0, 0.2534, 0], ["Ti", "8l", 0, 0.2487, 0.3341], ["Ir", "2b", 0, 0.5, 0.5], ["Ir", "4i", 0, 0, 0.1678], ["Ir", "4j", 0.5, 0, 0.3357], ["Cu", "2c", 0.5, 0.5, 0]], "relaxed_in": "r²SCAN", "starting_structure": "a guess, made by putting other elements into a known structure and scaling its cell"}, "values": {"mean_charges_e": {"Ti": 1.5, "Ir": -1.69, "Cu": -0.57}, "charges_of_unlike_sites_e": {"Ir1": -1.78, "Ir2": -1.53, "Ir3": -1.8}, "mean_basin_volumes_Å3": {"Ti": 9.2, "Ir": 21.6, "Cu": 14.2}}, "ground_state": {"method": "r²SCAN", "program": "our DFT code", "energy_above_hull_meV_per_atom": 28, "magnetic_order": "none"}, "run_times": {"this_property": ["Our DFT code, r²SCAN single point with Bader charges (12 atoms, 480 k-points): 37 s on 4 vCPUs (AMD EPYC)."]}}